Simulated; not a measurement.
{"series": "Pairs of Ti on a site of Si with a defect on a site of C in 4H-SiC, at the charge +3", "what_changes": "the partner", "about": "These values are gathered from the members' own records, and the series may have further members that aren't given here. A pair of members is compared in the methods that have both. The methods disagree on it if two put it in opposite orders, each by more than any stated margin, and it's otherwise too close to tell if one is within that margin. Signs are counted likewise. A percentage is null where the mean size is within the margin. Agreement between methods doesn't show that they're right.", "quantities": [{"quantity": "the relaxation volume with the Fermi level tied to the conduction band's edge, in Å³", "methods_and_checks": ["Plane-wave PAW DFT, from supercells' stresses, with each method on its own lattice. Against measurements, and as a share of their mean size, HSE06 missed the volumes of 12 dopants in Si, Ge, GaAs and diamond by 20% on average, the pressure shifts of 16 levels in Si, Ge, GaAs and InP by 19%, and the traceless dipoles of 6 defects in Si and diamond by 26%, with every clear sign right. Most of those levels' shifts are largely the band's own. No other host was checked, and so no oxide or nitride."], "members": [{"member": "Cl on a site of C", "HSE06": 15.3, "DD-r²SCAN": 15.8, "r²SCAN": 16.0}, {"member": "F on a site of C", "HSE06": 9.0, "DD-r²SCAN": 9.3, "r²SCAN": 9.4}], "agreement": {"margin": 0.7, "all methods": {"on_each_member's_sign": {"agree": 2, "disagree": 0}, "on_each_pair's_order": {"agree": 1, "disagree": 0}}, "DD-r²SCAN against HSE06": {"on_each_member's_sign": {"agree": 2, "disagree": 0}, "on_each_pair's_order": {"agree": 1, "disagree": 0}, "mean_difference": 0.4, "mean_absolute_difference_as_percent_of_the_mean_size": 3.3, "mean_absolute_difference_in_changes_between_members_as_percent_of_their_mean_size": 3.2}, "r²SCAN against HSE06": {"on_each_member's_sign": {"agree": 2, "disagree": 0}, "on_each_pair's_order": {"agree": 1, "disagree": 0}, "mean_difference": 0.55, "mean_absolute_difference_as_percent_of_the_mean_size": 4.5, "mean_absolute_difference_in_changes_between_members_as_percent_of_their_mean_size": 4.8}}}]}